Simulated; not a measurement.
{"material": "Pmmn CuTe(001) on Amm2 BaTiO₃(100)", "family": "metals on semiconductors and insulators", "design": {"substrate": "BaTiO3 Amm2", "film": "CuTe", "fit": 1}, "method": "One abrupt interface between two stoichiometric slabs in vacuum, at 0 K, with the film strained to the substrate. Indices are on the axes of each space group's standard setting. Each crystal was relaxed beforehand in r²SCAN+rVV10 in VASP. The learned potential PET-MAD ranked its faces and endings, and with D3 chose the arrangement, and but for magnetic metals and some other magnets set the film's thinning and inner displacements and each slab's far face, which DFT holds as they are. r²SCAN+rVV10 in our DFT code (PAW, 480 eV, dipole correction) relaxed up to 6 Å on each side of the interface, and the same atoms of each slab alone, for up to three pairs of endings. The values are those of the pair with the highest work of separation less the cost of its two cuts, which is the potential's less what the bare slabs gain in DFT. Band edges are those of the unstrained bulk crystals in HSE06, plus any spin–orbit shift from r²SCAN in VASP, lined up by the atoms' potentials in each slab's middle, and followed to the interface along any field there.", "check_against_measurements": {"summary": "The barriers were compared with published measurements on 249 pairs, whatever face was measured and with a pair's two barriers related by its measured gap, and were 0.45 eV off for electrons and 0.53 for holes (root mean square), with the largest misses on wide gaps. Their differences between two substrates under one metal beat predicting none, though for electrons only narrowly without the gaps of over 5 eV, but those between two metals on one substrate didn't: they were 0.44 eV off against 0.38, though 70% of those measured at 0.2 eV or more had the right sign. The works were compared with those of 62 pairs, mostly from liquid drops on ceramics or glass and then raised by 28% (the median by which the solid metals' calculated surface energies exceed their liquids' measured surface tensions), and were 0.76 J/m² too high on average, most of all on nitrides, SiC and diamond, and their differences were worse than predicting none (1.04 against 0.54 J/m²). The dipole is unchecked. Where two metals' barriers were calculated to differ by 0.65 eV or more, the measured difference was typically a third of that, so a ranking of metals is the calculation's, and may not hold in real contacts. The 25 electron barriers that were calculated at 0.6 eV or less, with 1.5 eV or more for holes, were 0.5 eV too low on average. About a fifth of the library was added after this comparison: most of its magnets, ordered alloys and semimetals, every crystal of over 24 atoms, and those with Pr, Nd or a noble gas. Eleven electron barriers with those metals, seven of them Cr's, were then 0.77 eV off, or 0.43 without Cr on BN, which was 2.2 eV too low. Three more were stopped unfinished.", "properties": {"electron barrier": {"bar": "missed, with an error in a change of substrate of 0.63 eV, against a bar of 0.40 and 1.31 for predicting no change", "least_change_taken_as_resolved": "0.65 eV"}, "hole barrier": {"bar": "missed, with an error in a change of substrate of 0.80 eV, against a bar of 0.40 and 1.71 for predicting no change", "least_change_taken_as_resolved": "0.8 eV"}}, "failed": {"a barrier's change between two metals on one substrate": "an error of 0.44 eV, against a bar of 0.40 and 0.38 for predicting no change", "work of separation": "an error in a change of 1.04 J/m², against a bar of 0.45 and 0.54 for predicting no change"}}, "warnings": ["Nothing tests how far the two crystals would react in time, or whether this interface could be grown. Other faces, endings or oxygen contents can give very different values."], "caution": "Some of these results are doubtful; see the notes after them.", "substrate": {"formula": "BaTiO3", "space_group": "Amm2", "lattice_lengths_A": [3.972, 5.668, 5.683], "face": "(100)", "cells_in_the_ending": 1, "outer_planes_before_relaxing": "BaO, TiO₂ at 2.0 Å", "on_the_relaxed_bare_face": "each element's outermost atom lies at a depth of 0.0 Å for O, 0.1 Å for Ba and 1.9 Å for Ti", "hse06_gap_eV": 3.52, "r2scan_rvv10_gap_without_spin_orbit_coupling_eV": 2.44, "spin_orbit_coupling_included": true, "bare_ionisation_energy_eV": 3.91, "bare_electron_affinity_eV": 0.4}, "film": {"formula": "CuTe", "space_group": "Pmmn", "lattice_lengths_A": [3.195, 3.984, 7.101], "face": "(001)", "cells_in_the_ending": 1, "outer_planes_before_relaxing": "Te, Cu at 1.7 Å, Cu at 2.2 Å", "on_the_relaxed_bare_face": "each element's outermost atom lies at a depth of 0.0 Å for Te and 1.6 Å for Cu", "note": "The lattice lengths are the unstrained crystal's, and the bare levels the strained film's.", "bare_work_function_eV": 4.74}, "fit": "5 cells of CuTe(001) on 4 of BaTiO₃(100), with [010] along [011], in 64.4 Å² and 140 atoms; the film is strained by +0.8% and +0.4% in the plane and −0.9% along its normal", "values": {"electron_barrier_eV": 2.82, "hole_barrier_eV": 0.7, "work_of_separation_J_per_m2": 0.42, "shortest_distance_across_A": 3.3, "interface_dipole_eV": 1.53}, "standard_errors": {"work_of_separation_J_per_m2": 0.01, "electron_barrier_eV": 0.76, "hole_barrier_eV": 0.76, "interface_dipole_eV": 1.08, "shortest_distance_across_A": 0.06}, "definitions": {"electron_barrier_eV": "The substrate's conduction edge less the Fermi level.", "hole_barrier_eV": "The Fermi level less the substrate's valence edge.", "work_of_separation_J_per_m2": "The energy to part the interface into two relaxed slabs, with the film still strained.", "shortest_distance_across_A": "The shortest distance between an atom of the substrate and one of the film.", "interface_dipole_eV": "How far joining raises the film's levels against the substrate's, from where a common vacuum level puts them.", "standard_errors": "Rough allowances for tied endings, a field in a slab, charge in r²SCAN's bands or a semimetal's gap on the k-mesh. They aren't statistical, and leave out the method's own error."}, "search": ["the learned potential PET-MAD, with D3's dispersion, relaxed 32 placings of 2 pairs of endings, and has a work of separation of 0.61 J/m² for this one", "BaTiO₃ ends, before relaxing and in one cell of its face, in BaO, TiO₂ at 2.0 Å", "CuTe ends, before relaxing and in one cell of its face, in Te, Cu at 1.7 Å, Cu at 2.2 Å"], "other_endings": ["in the same DFT with BaTiO₃ ending in TiO₂, BaO at 2.0 Å, which ranks 0.02 J/m² behind: electron barrier 1.34 eV, hole barrier 2.17 eV, dipole −0.59 eV and work of separation 0.40 J/m², with a bare ionisation energy of 7.51 eV for BaTiO₃ and Te–O nearest across (its joined cell's furthest atom, of Te, moved 0.18 Å)", "another pair of endings ties with the first, in this ranking or in the potential's alone, so its values could have come first"], "bonding": "shortest distance across 3.30 Å (Te–O, the film's atom first); contacts within 1.17 times their covalent radii and 0.7 Å of both atoms' shortest: Te–Ba 9.3 per nm² at 3.87–3.97 Å", "structure": {"cell_A": [[4.013, 0.0, 0.0], [0.042, 16.054, 0.0], [0.0, 0.0, 44.8]], "symbols": "Ti O O Ba O Ti O O Ba O Ti O O Ba O Ti O O Ba O Ti O O Ba O Ti O O Ba O Ti O O Ba O Ti O O Ba O Ti O O Ba O Ti O O Ba O Ti O O Ba O Ti O O Ba O Ti O O Ba O Ti O O Ba O Ti O O Ba O Ti O O Ba O Ti O O Ba O Ti O O Ba O Ti O O Ba O Ti O O Ba O Te Cu Cu Te Te Cu Cu Te Te Cu Cu Te Te Cu Cu Te Te Cu Cu Te Te Cu Cu Te Te Cu Cu Te Te Cu Cu Te Te Cu Cu Te Te Cu Cu Te", "substrate_atoms": 100, "positions_from_the_learned_potential_A": [[1.96, 1.95, 6.66], [2.1, 0.15, 6.54], [0.16, 2.1, 6.54], [0.01, 0.01, 8.46], [2.07, 2.07, 8.54], [1.95, 1.95, 10.54], [2.07, 0.1, 10.53], [0.11, 2.06, 10.53], [0.01, 0.01, 12.51], [2.07, 2.06, 12.51], [1.97, 1.97, 14.49], [2.06, 0.08, 14.49], [0.09, 2.06, 14.49], [0.01, 0.01, 16.48], [2.07, 2.06, 16.48], [1.97, 1.97, 18.46], [2.06, 0.08, 18.46], [0.09, 2.06, 18.46], [0.0, 0.0, 20.45], [2.07, 2.07, 20.39], [1.97, 1.98, 22.5], [2.05, 0.07, 22.45], [0.08, 2.05, 22.45], [4.0, 0.01, 24.41], [2.07, 2.08, 24.33], [1.97, 5.96, 6.66], [2.11, 4.16, 6.54], [0.17, 6.11, 6.54], [0.02, 4.02, 8.46], [2.09, 6.08, 8.54], [1.96, 5.96, 10.54], [2.08, 4.11, 10.53], [0.12, 6.08, 10.53], [0.02, 4.02, 12.51], [2.08, 6.08, 12.51], [1.98, 5.98, 14.49], [2.07, 4.09, 14.49], [0.1, 6.07, 14.49], [0.02, 4.02, 16.48], [2.08, 6.08, 16.48], [1.98, 5.98, 18.46], [2.07, 4.09, 18.46], [0.1, 6.07, 18.46], [0.02, 4.02, 20.45], [2.08, 6.08, 20.39], [1.98, 5.99, 22.5], [2.06, 4.08, 22.44], [0.09, 6.07, 22.45], [4.01, 4.01, 24.39], [2.09, 6.07, 24.33], [1.98, 9.98, 6.66], [2.12, 8.17, 6.54], [0.18, 10.12, 6.54], [0.03, 8.03, 8.46], [2.1, 10.09, 8.54], [1.97, 9.97, 10.54], [2.09, 8.13, 10.53], [0.13, 10.09, 10.53], [0.03, 8.03, 12.51], [2.09, 10.09, 12.51], [1.99, 9.99, 14.49], [2.08, 8.11, 14.49], [0.11, 10.08, 14.49], [0.03, 8.03, 16.48], [2.09, 10.09, 16.48], [1.99, 9.99, 18.46], [2.08, 8.11, 18.46], [0.11, 10.08, 18.46], [0.03, 8.04, 20.45], [2.09, 10.09, 20.4], [1.99, 10.0, 22.51], [2.07, 8.09, 22.45], [0.1, 10.08, 22.46], [4.02, 8.01, 24.41], [2.1, 10.07, 24.35], [1.99, 13.99, 6.66], [2.13, 12.19, 6.54], [0.19, 14.14, 6.54], [0.04, 12.05, 8.46], [2.11, 14.11, 8.54], [1.98, 13.99, 10.54], [2.1, 12.14, 10.53], [0.14, 14.1, 10.53], [0.04, 12.05, 12.51], [2.1, 14.1, 12.51], [2.0, 14.01, 14.49], [2.09, 12.12, 14.49], [0.12, 14.1, 14.49], [0.04, 12.05, 16.48], [2.1, 14.1, 16.48], [2.0, 14.01, 18.46], [2.09, 12.12, 18.46], [0.12, 14.1, 18.46], [0.04, 12.05, 20.46], [2.1, 14.1, 20.4], [2.0, 14.02, 22.51], [2.08, 12.11, 22.47], [0.11, 14.09, 22.46], [4.03, 12.04, 24.44], [2.11, 14.12, 24.35], [4.01, 12.0, 38.26], [2.01, 12.01, 36.61], [4.02, 10.41, 36.09], [2.0, 10.4, 34.45], [4.01, 12.01, 31.44], [2.0, 12.01, 29.8], [4.01, 10.43, 29.27], [2.0, 10.42, 27.61], [4.02, 15.22, 38.26], [2.02, 15.22, 36.61], [4.02, 13.62, 36.09], [2.01, 13.61, 34.45], [4.02, 15.21, 31.41], [2.01, 15.18, 29.77], [4.02, 13.58, 29.26], [2.01, 13.59, 27.6], [3.98, 2.37, 38.26], [1.98, 2.37, 36.61], [3.99, 0.78, 36.09], [1.98, 0.77, 34.45], [3.99, 2.36, 31.37], [1.99, 2.36, 29.73], [3.99, 0.73, 29.25], [1.98, 0.73, 27.6], [3.99, 5.58, 38.26], [1.99, 5.58, 36.61], [4.0, 3.99, 36.09], [1.99, 3.98, 34.45], [4.0, 5.61, 31.38], [1.99, 5.61, 29.75], [4.0, 3.99, 29.26], [1.99, 4.0, 27.6], [4.0, 8.79, 38.26], [2.0, 8.8, 36.61], [4.01, 7.2, 36.09], [2.0, 7.19, 34.45], [4.0, 8.82, 31.43], [2.0, 8.85, 29.79], [4.0, 7.25, 29.27], [1.99, 7.24, 27.62]], "relaxed_positions_A": [[1.96, 1.95, 6.66], [2.1, 0.15, 6.54], [0.16, 2.1, 6.54], [0.01, 0.01, 8.46], [2.07, 2.07, 8.54], [1.95, 1.95, 10.54], [2.07, 0.1, 10.53], [0.11, 2.06, 10.53], [0.01, 0.01, 12.51], [2.07, 2.06, 12.51], [1.97, 1.97, 14.49], [2.06, 0.08, 14.49], [0.09, 2.06, 14.49], [0.01, 0.01, 16.48], [2.07, 2.06, 16.48], [1.97, 1.97, 18.46], [2.06, 0.08, 18.46], [0.09, 2.06, 18.46], [0.01, 0.01, 20.44], [2.07, 2.06, 20.41], [1.98, 1.99, 22.49], [2.05, 0.06, 22.45], [0.07, 2.04, 22.46], [4.01, 0.01, 24.36], [2.07, 2.06, 24.35], [1.97, 5.96, 6.66], [2.11, 4.16, 6.54], [0.17, 6.11, 6.54], [0.02, 4.02, 8.46], [2.09, 6.08, 8.54], [1.96, 5.96, 10.54], [2.08, 4.11, 10.53], [0.12, 6.08, 10.53], [0.02, 4.02, 12.51], [2.08, 6.08, 12.51], [1.98, 5.98, 14.49], [2.07, 4.09, 14.49], [0.1, 6.07, 14.49], [0.02, 4.02, 16.48], [2.08, 6.08, 16.48], [1.98, 5.98, 18.46], [2.07, 4.09, 18.46], [0.1, 6.07, 18.46], [0.02, 4.02, 20.44], [2.08, 6.07, 20.41], [2.0, 6.0, 22.49], [2.06, 4.08, 22.45], [0.08, 6.06, 22.46], [4.02, 4.02, 24.36], [2.08, 6.07, 24.35], [1.98, 9.98, 6.66], [2.12, 8.17, 6.54], [0.18, 10.12, 6.54], [0.03, 8.03, 8.46], [2.1, 10.09, 8.54], [1.97, 9.97, 10.54], [2.09, 8.13, 10.53], [0.13, 10.09, 10.53], [0.03, 8.03, 12.51], [2.09, 10.09, 12.51], [1.99, 9.99, 14.49], [2.08, 8.11, 14.49], [0.11, 10.08, 14.49], [0.03, 8.03, 16.48], [2.09, 10.09, 16.48], [1.99, 9.99, 18.46], [2.08, 8.11, 18.46], [0.11, 10.08, 18.46], [0.03, 8.03, 20.44], [2.09, 10.09, 20.42], [2.01, 10.01, 22.49], [2.07, 8.09, 22.46], [0.09, 10.07, 22.46], [4.03, 8.03, 24.36], [2.09, 10.08, 24.35], [1.99, 13.99, 6.66], [2.13, 12.19, 6.54], [0.19, 14.14, 6.54], [0.04, 12.05, 8.46], [2.11, 14.11, 8.54], [1.98, 13.99, 10.54], [2.1, 12.14, 10.53], [0.14, 14.1, 10.53], [0.04, 12.05, 12.51], [2.1, 14.1, 12.51], [2.0, 14.01, 14.49], [2.09, 12.12, 14.49], [0.12, 14.1, 14.49], [0.04, 12.05, 16.48], [2.1, 14.1, 16.48], [2.0, 14.01, 18.46], [2.09, 12.12, 18.46], [0.12, 14.1, 18.46], [0.04, 12.05, 20.44], [2.1, 14.1, 20.42], [2.02, 14.03, 22.49], [2.08, 12.1, 22.46], [0.1, 14.08, 22.46], [4.05, 12.05, 24.36], [2.1, 14.11, 24.35], [4.01, 12.01, 38.44], [2.0, 12.01, 36.79], [4.01, 10.41, 36.28], [2.0, 10.41, 34.63], [4.01, 12.01, 31.48], [2.0, 12.0, 29.83], [4.0, 10.44, 29.3], [2.0, 10.41, 27.64], [4.01, 15.22, 38.44], [2.01, 15.22, 36.79], [4.02, 13.62, 36.28], [2.01, 13.62, 34.63], [4.02, 15.19, 31.46], [2.01, 15.16, 29.82], [4.01, 13.57, 29.3], [2.01, 13.61, 27.63], [3.98, 2.38, 38.44], [1.98, 2.38, 36.79], [3.98, 0.78, 36.28], [1.97, 0.77, 34.63], [3.99, 2.36, 31.44], [1.98, 2.35, 29.82], [3.98, 0.72, 29.32], [1.98, 0.75, 27.67], [3.99, 5.59, 38.44], [1.99, 5.59, 36.79], [3.99, 3.99, 36.28], [1.98, 3.98, 34.63], [4.0, 5.61, 31.45], [1.99, 5.62, 29.82], [4.0, 3.99, 29.33], [1.99, 3.99, 27.69], [4.0, 8.8, 38.44], [1.99, 8.8, 36.79], [4.0, 7.2, 36.28], [1.99, 7.2, 34.63], [4.0, 8.83, 31.47], [2.0, 8.87, 29.83], [4.0, 7.26, 29.32], [2.0, 7.22, 27.67]], "largest_force_eV_per_A": 0.02}, "notes_on_the_results": {"known_limit": "Against measurements of liquid metals on crystals with a gap, this method's works of separation did worse than predicting no change. They are those of ideal, clean faces, and can be many times the measured ones, above all on diamond, SiC and nitrides. ", "warnings": ["The Fermi level has reached r²SCAN's own valence band, whose carriers hold it back, so the barriers are less sure. The edges are read just behind the relaxed atoms."]}, "run_times": ["structure search with the learned potential PET-MAD and D3 (140 atoms): 263 s on 16 vCPUs (AMD EPYC).", "r²SCAN+rVV10 potentials and edges of a bulk crystal in our DFT code (5 atoms): 17 s on 16 vCPUs (Intel Xeon).", "HSE06 band edges of a bulk crystal in our DFT code (5 atoms): 19 s on 16 vCPUs (Intel Xeon).", "r²SCAN+rVV10 relaxation of a slab in our DFT code, 5 runs (40 to 140 atoms): 88 to 1,121 s each on 16 vCPUs (AMD EPYC, Intel Xeon).", "r²SCAN+rVV10 single point of a slab in our DFT code, 5 runs (40 to 140 atoms): 62 to 541 s each on 16 vCPUs (Intel Xeon)."]}